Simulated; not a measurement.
{"formula": "Y3Pd2In4", "space_group": "P-6", "property": "Bader charges", "method": {"name": "r²SCAN, with Bader's analysis of the density", "program": "our DFT code", "known_error": "In our tests on over 100 crystals, our DFT code's and VASP's mean charges of an element differed by 0.01 e in the median, and by about 0.3 e at most, in perchlorates, where our DFT code's match a calculation with all the electrons."}, "notes": ["Sites are numbered by element in the order of the structure's list, and are given only where an element's atoms differ by 0.05 e or more.", "A Bader charge is not an oxidation state: in a salt it's usually smaller, and in an alloy it also counts how the atoms share the space.", "Our own script averages the atoms' charges, and gives any maximum of the density on a bond between two like atoms of a non-metal or metalloid to those atoms.", "Electrons between the atoms, as in an electride, count as an atom's unless the density has a maximum there."], "structure": {"cell": {"a": 7.814, "c": 3.889}, "sites": [["Y", "3j", 0.0242, 0.4134, 0], ["Pd", "1a", 0, 0, 0], ["Pd", "1d", "1/3", "2/3", 0.5], ["In", "1f", "2/3", "1/3", 0.5], ["In", "3k", 0.003, 0.7466, 0.5]], "relaxed_in": "r²SCAN", "starting_structure": "a guess, made by putting other elements into another crystal's structure, and relaxing or resizing it with learned potentials"}, "values": {"mean_charges_e": {"Y": 1.63, "Pd": -1.45, "In": -0.5}, "charges_of_unlike_sites_e": {"Pd1": -1.19, "Pd2": -1.71, "In1": -1.18, "In2": -0.27}, "mean_basin_volumes_Å3": {"Y": 16.6, "Pd": 25.1, "In": 26.4}}, "ground_state": {"method": "r²SCAN", "program": "our DFT code", "energy_above_hull_meV_per_atom": 0, "magnetic_order": "none"}, "run_times": {"this_property": ["Our DFT code, r²SCAN single point with Bader charges (9 atoms, 637 k-points): 44 s on 4 vCPUs (AMD EPYC)."]}}